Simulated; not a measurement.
{"capacitor": "A film of polar (Pca2₁) ZrO₂ (001), 8 cation planes thick, at the polar bulk's lattice, between CoAl(110) electrodes, polarised upwards, with one O moved from the film's outermost layer into the electrode at the bottom face", "model": "It's a periodic stack at 0 K, which starts as one domain with abrupt, coherent interfaces, though the search may move their outermost anions. One slab of the electrode joins the film's top to the next image's bottom, which shorts the capacitor. The cell's area is 80.0 Å², each plane has 6 of the film's cations, and the electrodes are strained onto it. Unless a change is named, the film starts stoichiometric, with each face ending in half of a plane of O, one for each outermost cation. Polarisation is counted from the cubic fluorite's, with every O kept between its two planes of cations.", "method": "Plane-wave PAW DFT in VASP 6.6.1 at 520 eV, with 2 irreducible k-points, Gaussian smearing of 0.15 eV and no spin. For each face the learned potential PET-MAD proposed structures, from a basin-hopping search of the registry and the outermost atoms' places, at one orientation of the electrode. Where it found several low ones, they were ranked by three DFT steps each, in a film of 6 cation planes whose middle was held as in the bulk. The whole stack's atoms and its third cell vector were then relaxed in r²SCAN+rVV10, with PET-MAD proposing the steps. Every other method is a single point on that structure. In that relaxed stack PET-MAD tried 18 anions to take and 24 places for the atom. After three DFT steps its best starts had 0.00 eV and 0.16 eV over the one that was relaxed in r²SCAN+rVV10, as a neutral cell. The defect repeats every 80 Å² (1.3×10¹⁴ cm⁻²), with its nearest image 5.3 Å away. A defect can trade electrons with the electrodes, and a charged one is then a sheet of charge, which can cost more than a dilute one would. No atom enters or leaves the cell. Where atoms took each other's sites, the defect is given where it ended. The emptied site is carried with the cation planes beside it. The bands' shifts are those of the electrostatic potential at the cations. A barrier is the distance from the Fermi level to the film's band edge, extrapolated to its outermost cations along the straight line of the electrostatic potential at its middle's atoms, whose slope is the field. In a polar (001) fluorite that line is fitted with a tail from each face, which falls to 31% a plane, so its field is the one that the middle would have without the faces' distortions. r²SCAN+rVV10's edges are those of a crystal that repeats the film's middle, on a Γ-centred mesh and without spin–orbit coupling. A layer's offset is null where it lacks a fifth or more of the bulk's anions. The outermost layer has the O on both sides of the outermost cations.", "known_errors": "Against measurements of which electrode takes more oxygen from Hf₀.₅Zr₀.₅O₂, three of four pairs are in the right order, which just misses our mark. TiN rightly comes before RuO₂, Mo and Pt, but W wrongly comes after Pt, by 0.3 eV (9%). Faces of nearly the same energy can have very different barriers, and the search can miss a lower one. Between HfO₂, Hf₀.₅Zr₀.₅O₂ and ZrO₂ on one electrode, beyond the usual shift between those films, 30% of the barriers differed by over 0.25 eV (14% of their mean), and the worst by 2.5 eV, which can reverse the change on switching. So such a difference may come from the face that was found, and not from the film or electrode.", "numerical_checks": "The relaxation took 9 DFT points, and left a largest force of 0.015 eV/Å. A single point with spin ended with moments of up to 1.26 µB, on Co, and an energy 0.770 eV a cell lower.", "doubts": ["The electrode is strained by up to 6.5%.", "In the capacitor that it's compared with, spin moves r²SCAN+rVV10's barriers by up to 0.108 eV (2.5% of its gap), and the voltage across the film from 1.117 to 1.220 V (by 9%)."], "the_film's_bulk": {"lattice": "stress-free", "atoms_in_its_cell": 12, "that_cell's_r²SCAN+rVV10_edges_A": [5.269, 5.059, 5.081], "angles_deg": [90.0, 90.0, 90.0], "gaps_eV": {"r²SCAN+rVV10": 4.39, "PBEsol": 3.83, "LDA": 3.79, "RPBE": 3.93, "TASK": 5.1, "HSE06": 5.53}, "the_polar_phase's_r²SCAN+rVV10_polarisation_across_the_film_uC_per_cm2": 54.3, "its_PBEsol_optical_permittivity": 5.43}, "the_electrodes": {"crystal": "CsCl-type CoAl", "face": "CoAl(110)", "r²SCAN+rVV10_bulk_a_b_c_A": [2.817, 2.817, 2.817], "principal_strains_to_fit_the_film_percent": [-4.7, -6.5], "atomic_planes": 5, "atoms_in_its_first_plane": {"Al": 8, "Co": 8}}, "energy_to_make_it_eV": {"r²SCAN+rVV10": 3.32, "PBEsol": 3.07, "LDA": 2.97, "RPBE": 3.28, "the_methods_agree_in_sign": "yes", "PBEsol_on_a_finer_k-mesh": 3.12, "r²SCAN+rVV10_with_spin": 2.79}, "without_the_defect": {"outcome": "It stays polar, with 120% of the bulk's polarisation across its middle.", "r²SCAN+rVV10_barriers_at_the_bottom_and_top_eV": {"for_electrons": [1.12, 2.24], "for_holes": [3.3, 2.18]}, "r²SCAN+rVV10_upward_field_MV_per_cm": 6.4}, "r²SCAN+rVV10_surroundings": {"the_emptied_site": {"height_above_the_bottom_cation_plane_A": -1.24, "its_nearest_atoms_before_A": "Co 1.92; Al 1.92; Zr 2.08; Zr 2.29; Al 2.38; O 2.54; O 2.56; O 2.72", "and_after_A": "Co 1.74; Zr 1.96; Al 2.00; O 2.30; O 2.31; Zr 2.34; Al 2.45; O 2.99"}, "the_moved_or_added_atom": {"height_above_the_bottom_cation_plane_A": -3.5, "its_nearest_atoms_A": "Al 1.83; Al 1.84; Co 1.94; Co 1.95; Co 2.07; Co 2.15; O 2.55; O 2.59", "Bader_charge_e": -1.39, "depth_past_the_electrode's_first_plane_of_metal_A": 0.73}, "electrons_that_the_electrode's_own_atoms_gain_at_the_bottom_and_top_by_Bader": [-0.34, 0.11], "cation_planes_from_the_bottom": {"height_A": [0.0, 2.52, 5.06, 7.59, 10.12, 12.64, 15.13, 17.55], "cations'_offset_above_their_layer's_anions_A": [null, 0.34, 0.35, 0.35, 0.35, 0.36, 0.38, null], "that_offset_in_the_bulk_A": [0.29, 0.29, 0.29, 0.29, 0.29, 0.29, 0.29, 0.29], "states_at_the_Fermi_level_per_eV_and_cation": [0.052, 0.0032, 0.00018, 1.5e-05, 2.6e-05, 0.00038, 0.0039, 0.066], "cations'_mean_Bader_charge_e": [2.5, 2.67, 2.68, 2.68, 2.68, 2.68, 2.68, 2.38], "that_offset_without_the_defect_A": [null, 0.34, 0.34, 0.34, 0.35, 0.36, 0.37, null], "the_defect's_shift_of_the_bands_against_the_Fermi_level_eV": [-0.05, -0.06, -0.03, -0.02, -0.01, -0.01, -0.01, 0.0]}}, "r²SCAN+rVV10_structure": {"formula": "O96Zr48Al40Co40", "cell_A": [[5.269, 0.0, 0.0], [0.0, 15.177, 0.0], [-1.835, -6.681, 31.18]], "only_these_atoms_are_printed": "those within 4.5 Å of the defect", "the_emptied_site_x_y_z_A": [3.67, 3.5, -1.24], "atoms_x_y_z_A": "Al 2.26 13.67 -6.97; Al 4.89 13.68 -6.94; Co 3.56 0.40 -6.92; Co 0.94 0.40 -6.92; Al 2.26 11.77 -5.12; Al 4.89 0.46 -4.97; Al 4.90 11.73 -4.97; Co 3.59 13.64 -4.89; Co 0.95 13.65 -4.88; Al 2.26 0.40 -4.86; Co 3.59 2.29 -4.86; Al 2.26 4.21 -4.85; Al 4.89 4.20 -4.84; Co 0.91 2.30 -4.81; O 4.83 14.55 -3.50; Co 3.41 11.65 -3.10; Co 1.10 11.63 -3.09; Al 2.28 2.38 -2.92; Al 4.88 6.14 -2.88; Co 0.92 4.30 -2.81; Co 3.58 4.24 -2.80; Al 2.27 6.10 -2.76; Co 0.96 0.48 -2.74; Al 2.26 13.64 -2.73; Co 3.55 0.53 -2.62; Al 4.89 2.40 -2.39; Al 4.89 13.16 -2.30; O 0.95 14.10 -1.37; O 3.58 14.11 -1.32; O 0.69 3.30 -1.16; Zr 5.08 5.00 -0.13; Zr 2.40 2.63 -0.02; Zr 5.03 15.16 0.07; O 3.34 6.01 0.58; O 0.70 6.69 0.60; O 3.31 0.97 0.70; O 0.73 1.58 0.76; O 4.00 3.60 1.05; O 1.37 4.06 1.16; Zr 2.76 5.03 2.45; Zr 0.12 2.66 2.50"}, "notes_on_the_results": {"doubts": ["Spin moves one of its differences of energy by 0.53 eV a cell (by 16%), as is shown beside it."]}, "run_times": ["r²SCAN+rVV10 relaxation of the film's bulk crystal in VASP (12 atoms): 608 s on 32 vCPUs (AMD EPYC).", "r²SCAN+rVV10, PBEsol, LDA, RPBE, TASK band edges of the film's bulk crystal in VASP (12 atoms): 92 s on 32 vCPUs (AMD EPYC).", "HSE06 band edges of the film's bulk crystal in VASP (12 atoms): 2,387 s on 32 vCPUs (AMD EPYC).", "r²SCAN+rVV10 Berry phases and PBEsol optical permittivity of the film's bulk crystal in VASP (12 atoms): 736 s on 32 vCPUs (AMD EPYC).", "r²SCAN+rVV10 relaxation of an electrode's bulk crystal in VASP (2 atoms): 168 s on 16 vCPUs (AMD EPYC).", "search for an interface's structure with the learned potential PET-MAD, 2 runs (152 atoms): 857 to 1,130 s each on 32 vCPUs (AMD EPYC, Intel Xeon).", "first relaxation of a capacitor with the learned potential PET-MAD, 8 runs (188 to 224 atoms): 21 to 55 s each on 8 vCPUs (AMD EPYC, Intel Xeon).", "r²SCAN+rVV10 relaxation of a capacitor in VASP, with steps from PET-MAD, 11 runs (188 to 224 atoms): 2,075 to 8,023 s each on 32 vCPUs (AMD EPYC, Intel Xeon).", "search for a defect's site with the learned potential PET-MAD (224 atoms): 459 s on 32 vCPUs (AMD EPYC).", "r²SCAN+rVV10 single point of a capacitor in VASP, with Bader charges by critic2, 2 runs (224 atoms): 2,510 to 2,848 s each on 32 vCPUs (AMD EPYC).", "PBEsol, LDA, RPBE single points of a capacitor in VASP, 2 runs (224 atoms): 2,086 to 2,622 s each on 32 vCPUs (AMD EPYC, Intel Xeon).", "PBEsol single point of a capacitor in VASP, 2 runs (224 atoms): 1,794 to 2,831 s each on 32 vCPUs (AMD EPYC, Intel Xeon).", "r²SCAN+rVV10 single point of a capacitor with spin in VASP, 2 runs (224 atoms): 3,946 to 4,761 s each on 32 vCPUs (Intel Xeon).", "single points of a capacitor in VASP, with no result: 2,206 s on 32 vCPUs (AMD EPYC).", "r²SCAN+rVV10 band edges and Berry phase of a crystal that repeats the film's middle in VASP (12 atoms): 71 s on 32 vCPUs (Intel Xeon)."]}